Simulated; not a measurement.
{"property": "nucleation of a metal on a surface: a small cluster, flat against heaped", "metal": "Bi", "atoms": 6, "substrate": "monolayer h-BN", "series": ["Bi clusters on monolayer h-BN, by the number of atoms", "Clusters of 6 atoms on monolayer h-BN, by the metal", "Clusters of 6 Bi atoms, by the substrate"], "slab": "It's one free-standing layer. Its cell has 50 atoms.", "method": "Plane-wave PAW DFT, with a dipole correction, a 2×2 k-mesh and 0.03 eV of Gaussian smearing, from which the energies are extrapolated to none. r²SCAN+rVV10 (cutoff 510 eV) chose the structures. PBEsol (510 eV) and rev-vdW-DF2 (510 eV) relaxed those again wherever they give a value, with no wider search. Each of these has its own lattice constant. HSE06+D3(BJ) (510 eV) gives single points on r²SCAN+rVV10's structures. In the DFT code each final energy had a search for lower electronic states with collinear spins, which doesn't try every magnetic order. There is no spin–orbit, zero-point or thermal term, and no vibrations were calculated. The free atom is in each method's lowest state, which needn't be the real atom's.", "search": "The learned potentials PET-MAD-S v1.6.0 and PET-OMat-S v1.0.0 (with D3) and a third one relaxed 530 random, grown and altered starts, and any that split or came within 4.3 Å of its periodic image was dropped. r²SCAN+rVV10 at 450 eV on a 1×1 k-mesh shifted off Γ began to relax 20 of their low structures, and went on with 10, of which 6 had the full settings. A potential also chose some of the relaxations' steps, but every structure here ends on DFT's own forces (at most 0.06 eV/Å, or 0.08 in the other relaxed methods).", "definitions": "A cluster is heaped if an atom sits on top of others, or stands over 1.2 Å above one and clearly further from the slab, so an upright one counts. Any other is called flat, and can be tilted, puckered or even three-dimensional. Either may be a saddle. One under which a bond of the slab has parted counts apart, as reacted. Reactions, alloying and defects weren't searched for. But for their difference, the energies are of the lower of flat and heaped, and a positive binding is a gain.", "known_errors": "This method missed our own marks against measurements. In r²SCAN+rVV10, dimers' binding on metals had a median error of 47% (0.09 eV; always guessing the measured median gives 34%), too strong in 6 of 14, with the right sign in 10 of 11 changes over 0.1 eV. Lone atoms' binding, nearly all on metals, had a median error of 26% (0.53 eV; always guessing the measured median gives 15%), too strong in 21 of 26, with the right sign in 48 of 62 changes over 0.1 eV. Whether the flat cluster of six is the lower gave the observed wetting in 50 of 59 pairs, and wrongly said 'wets' in 9 and 'does not wet' in 0, while guessing that metals alone are wetted gets 50. No nitride, silica or passivated face was among these. A search of twice the effort from another seed, on 25 random pairs of this sort, ended over 0.1 eV lower for 8 of 129 structures and as much higher for 1 (by at most 1.2 eV, or 11% of that one's binding against free atoms). It found 6 forms that the first hadn't, and missed 3. With a denser mesh (and a metal one layer thicker) or a wider sheet, the binding per atom of 12 clusters of four against free atoms moved by at most 0.09 eV (2%). Heaped less flat moved by at most 0.11 eV (10% of its mean size), but for one case whose new search missed the lowest heap, by 2.0 eV.", "doubts": ["Some of these results are doubtful; see the notes after them."], "energies_eV": {"heaped less flat, for the whole cluster (positive if flat is lower)": {"r²SCAN+rVV10": -2.06, "PBEsol": -2.48, "rev-vdW-DF2": -2.1, "HSE06+D3(BJ)": -2.14}, "binding per atom, against lone adatoms": {"r²SCAN+rVV10": 1.87, "PBEsol": 2.35, "rev-vdW-DF2": 2.14, "HSE06+D3(BJ)": 1.96}, "binding of the last atom, against a lone adatom": {"r²SCAN+rVV10": 2.33, "PBEsol": 2.92, "rev-vdW-DF2": 2.65}, "binding per atom, against free atoms": {"r²SCAN+rVV10": 2.05, "PBEsol": 2.4, "rev-vdW-DF2": 2.32, "HSE06+D3(BJ)": 2.23}, "binding against two clusters, of 4 and 2 atoms": {"r²SCAN+rVV10": 1.35, "PBEsol": 1.47, "rev-vdW-DF2": 1.2, "HSE06+D3(BJ)": 1.53}, "binding against two clusters, of 3 and 3 atoms": {"r²SCAN+rVV10": 2.5, "PBEsol": 3.0, "rev-vdW-DF2": 2.57}}, "agreement_on_the_sign": {"heaped less flat, for the whole cluster (positive if flat is lower)": "all 4 methods agree", "binding per atom, against lone adatoms": "all 4 methods agree"}, "changes_of_form": ["Of the flat structures that r²SCAN+rVV10 followed, 4 became heaped and 2 came too near its periodic image. So the one that is given may be barely stable, or a saddle."], "structures_in_r²SCAN+rVV10": {"surface_cell_ang": [[12.5, 0.0], [6.25, 10.82]], "flat": {"shape": "planar", "raised_atoms": 0, "distances_between_neighbours_ang": [2.83, 2.83, 2.87, 2.87, 2.88, 2.9], "each_atom's_nearest_in_the_slab_ang": ["N 3.84", "N 3.84", "B 3.97", "N 3.74", "N 3.84", "N 3.83"], "heights_over_the_clean_slab's_highest_atom_but_H_ang": [3.75, 3.78, 3.69, 3.71, 3.76, 3.77], "largest_move_of_a_slab_atom_but_H_ang": 0.08, "bader_charge_e": 0.12, "atoms'_Hirshfeld_moments_muB": [0.0, 0.1, -0.1, 1.7, 0.0, 0.1], "moment_of_the_cell_muB": 2.0, "highest_filled_and_lowest_empty_level_on_the_mesh_from_the_vacuum_eV": [-4.83, -3.86], "binding_within_the_cluster_lifted_off_and_frozen_eV": 9.28, "binding_of_that_frozen_cluster_to_the_slab_eV": 0.96, "distance_to_its_periodic_image_ang": 6.1, "atoms_from_its_middle_ang": ["Bi -3.07 -0.12 0.01", "Bi -1.32 2.09 0.03", "Bi 1.17 0.68 -0.05", "Bi 3.68 2.15 -0.03", "Bi -1.63 -2.61 0.02", "Bi 1.17 -2.18 0.03"], "nearest_slab_atoms_ang": ["N 3.58 2.05 -3.77", "N 1.08 -2.28 -3.80", "N -2.67 -0.11 -3.81", "N -1.42 2.05 -3.80", "N -1.42 -2.28 -3.81", "B -3.92 -0.83 -3.76", "B -2.67 -3.00 -3.76", "B 3.58 3.50 -3.74", "B 2.33 1.33 -3.79", "B 4.83 1.33 -3.74", "N 1.08 2.05 -3.80", "N 2.33 -0.11 -3.80", "B 2.33 -3.00 -3.74", "B -1.42 3.50 -3.75", "B -0.17 1.33 -3.81", "B 1.08 -0.83 -3.81", "B -2.67 1.33 -3.78", "B -0.17 -3.00 -3.78", "N -0.17 -0.11 -3.83", "B -1.42 -0.83 -3.81"]}, "heaped": {"shape": "three-dimensional", "raised_atoms": 2, "distances_between_neighbours_ang": [3.01, 3.01, 3.01, 3.01, 3.01, 3.02, 3.05, 3.06, 3.06], "each_atom's_nearest_in_the_slab_ang": ["N 3.71", "B 6.28", "N 3.71", "B 3.87", "N 3.68", "B 6.32"], "heights_over_the_clean_slab's_highest_atom_but_H_ang": [3.58, 6.21, 3.58, 3.59, 3.61, 6.2], "largest_move_of_a_slab_atom_but_H_ang": 0.1, "bader_charge_e": 0.07, "atoms'_Hirshfeld_moments_muB": [0.0, 0.0, 0.0, 0.0, 0.0, 0.0], "moment_of_the_cell_muB": 0.0, "highest_filled_and_lowest_empty_level_on_the_mesh_from_the_vacuum_eV": [-4.88, -3.22], "binding_within_the_cluster_lifted_off_and_frozen_eV": 11.57, "binding_of_that_frozen_cluster_to_the_slab_eV": 0.74, "distance_to_its_periodic_image_ang": 8.3, "atoms_from_its_middle_ang": ["Bi -1.63 1.39 -0.88", "Bi 0.12 -1.51 1.75", "Bi -1.36 -1.65 -0.88", "Bi 1.37 1.65 -0.87", "Bi 1.64 -1.40 -0.86", "Bi -0.14 1.53 1.74"], "nearest_slab_atoms_ang": ["N 1.55 -1.25 -4.53", "N -2.20 0.91 -4.51", "N -0.95 -1.25 -4.54", "B -2.20 -1.97 -4.49", "B -2.20 2.36 -4.49", "B 2.79 -1.97 -4.47", "B 0.29 2.36 -4.52", "N 1.54 3.08 -4.50", "B -0.95 0.19 -4.54", "N 0.30 0.91 -4.56", "B 2.79 2.36 -4.47", "B 1.54 0.19 -4.53", "B 0.29 -1.97 -4.52", "N 2.79 0.91 -4.48", "N -0.95 3.08 -4.50", "N -2.20 -3.41 -4.47", "N -3.45 -1.25 -4.46"]}}, "states_in_HSE06+D3(BJ)": {"flat": {"moment_of_the_cell_muB": 2.0, "highest_filled_and_lowest_empty_level_on_the_mesh_from_the_vacuum_eV": [-4.93, -3.77]}, "heaped": {"moment_of_the_cell_muB": 0.0, "highest_filled_and_lowest_empty_level_on_the_mesh_from_the_vacuum_eV": [-5.06, -3.05]}, "clean slab": {"band_edges_from_the_vacuum_on_a_3x3_mesh_through_Gamma_eV": [-6.57, -0.9]}, "D3's_part_of_heaped_less_flat_which_can_jump_with_coordination_eV": 0.3}, "lone_adatom": {"binding_against_the_free_atom_eV": {"r²SCAN+rVV10": 0.18, "PBEsol": 0.05, "rev-vdW-DF2": 0.18, "HSE06+D3(BJ)": 0.27}, "in_r²SCAN+rVV10": {"each_atom's_nearest_in_the_slab_ang": ["B 3.86"], "heights_over_the_clean_slab's_highest_atom_but_H_ang": [3.58], "largest_move_of_a_slab_atom_but_H_ang": 0.03, "bader_charge_e": 0.03, "atoms'_Hirshfeld_moments_muB": [2.8], "moment_of_the_cell_muB": 3.0, "highest_filled_and_lowest_empty_level_on_the_mesh_from_the_vacuum_eV": [-5.41, -2.76]}}, "free_atom's_unpaired_electrons": {"r²SCAN+rVV10": 3.0, "PBEsol": 3.0, "rev-vdW-DF2": 3.0, "HSE06+D3(BJ)": 3.0}, "clean_slab_in_r²SCAN+rVV10": {"band_edges_from_the_vacuum_on_a_3x3_mesh_through_Gamma_eV": [-6.04, -0.84]}, "other_runs": "Those of the lone adatom, the clean slab and the other references are in this pair's record of two atoms, and each smaller cluster's in its own.", "notes_on_the_results": {"doubts": ["The program questioned the state or energy of the flat cluster of 5 in r²SCAN+rVV10 (unconfirmed_state)."]}, "run_times": ["relaxations with a learned potential, and not DFT, 5 runs (56 atoms): 1 to 9 s each on one shared H100.", "search for a cluster's structures on the learned potential PET-MAD-S v1.6.0 (56 atoms): 297 s on 8 vCPUs (Intel Xeon).", "search for a cluster's structures on the learned potential PET-OMat-S v1.0.0 (56 atoms): 400 s on 8 vCPUs (Intel Xeon).", "r²SCAN+rVV10 points of a first look at a cluster, in the DFT code, 8 runs (56 atoms): 75 to 161 s each on 8 vCPUs (AMD EPYC, AMD EPYC 9755, Intel Xeon).", "r²SCAN+rVV10 points of a first look at a cluster (first steps chosen on PET-OMat-S v1.0.0, corrected to them), in the DFT code, 8 runs (56 atoms): 59 to 163 s each on 8 vCPUs (AMD EPYC, AMD EPYC 9755, Intel Xeon).", "r²SCAN+rVV10 points of a first look at a cluster (first steps chosen on PET-MAD-S v1.6.0, corrected to them), in the DFT code, 4 runs (56 atoms): 93 to 245 s each on 8 vCPUs (AMD EPYC, AMD EPYC 9755, Intel Xeon).", "r²SCAN+rVV10 points that relax a cluster, in the DFT code, 4 runs (56 atoms): 21 to 48 s each on 8 vCPUs (AMD EPYC, AMD EPYC 9755, Intel Xeon).", "r²SCAN+rVV10 points that relax a cluster (first steps chosen on PET-OMat-S v1.0.0, corrected to them), in the DFT code, 4 runs (56 atoms): 29 to 323 s each on 8 vCPUs (AMD EPYC, AMD EPYC 9755, Intel Xeon).", "r²SCAN+rVV10 points that relax a cluster, with the search for lower states, in the DFT code, 3 runs (56 atoms): 140 to 561 s each on 16 vCPUs (Intel Xeon, Intel Xeon 6975P-C).", "r²SCAN+rVV10 points that relax a cluster, with the search for lower states (first steps chosen on PET-MAD-S v1.6.0, corrected to them), in the DFT code, 2 runs (56 atoms): 170 to 299 s each on 16 vCPUs (Intel Xeon, Intel Xeon 6975P-C).", "r²SCAN+rVV10 points that relax a cluster, with the search for lower states (first steps chosen on PET-OMat-S v1.0.0, corrected to them), in the DFT code (56 atoms): 1,101 s on 16 vCPUs (AMD EPYC 9755).", "r²SCAN+rVV10 points that relax a cluster (first steps chosen on PET-MAD-S v1.6.0, corrected to them), in the DFT code (56 atoms): 73 s on 8 vCPUs (Intel Xeon).", "PBEsol points that relax a cluster, with the search for lower states (first steps chosen on PET-MAD-S v1.6.0, corrected to them), in the DFT code, 2 runs (56 atoms): 39 to 132 s each on 16 vCPUs (AMD EPYC, Intel Xeon 6975P-C).", "rev-vdW-DF2 points that relax a cluster, with the search for lower states (first steps chosen on PET-MAD-S v1.6.0, corrected to them), in the DFT code, 2 runs (56 atoms): 78 to 149 s each on 16 vCPUs (Intel Xeon 6975P-C).", "HSE06+D3(BJ) single point of a cluster on its slab, with the search for lower states, in the DFT code, 2 runs (56 atoms): 695 to 727 s each on 32 vCPUs (AMD EPYC 9755).", "r²SCAN+rVV10 single points of a cluster lifted off its slab, with the search for lower states, in the DFT code, 2 runs (6 atoms): 100 to 214 s each on 8 vCPUs (AMD EPYC, Intel Xeon)."]}